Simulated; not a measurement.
{"material": "P2₁/c La₂Si₂O₇(011) on P2₁/c TaON(100)", "family": "junctions of semiconductors and insulators", "design": {"substrate": "TaON", "film": "La2Si2O7", "fit": 1}, "method": "One abrupt interface between two stoichiometric slabs in vacuum, at 0 K, with the film strained to the substrate. Indices are on the axes of each space group's standard setting. Each crystal was relaxed beforehand in r²SCAN+rVV10 in VASP. The learned potential PET-MAD ranked its faces and endings, and with D3 chose the arrangement, and but for magnetic metals and some other magnets set the film's thinning and inner displacements and each slab's far face, which DFT holds as they are. r²SCAN+rVV10 in our DFT code (PAW, 480 eV, dipole correction) relaxed up to 6 Å on each side of the interface, and the same atoms of each slab alone, for up to three pairs of endings. The values are those of the pair with the highest work of separation less the cost of its two cuts, which is the potential's less what the bare slabs gain in DFT. Band edges are those of the unstrained bulk crystals in HSE06, plus any spin–orbit shift from r²SCAN in VASP, lined up by the atoms' potentials in each slab's middle, and followed to the interface along any field there.", "check_against_measurements": {"summary": "The valence offsets were compared with published measurements on 103 pairs, whatever face was measured, and the conduction offsets on 40, many of them derived from measured gaps. They were 0.91 and 0.93 eV off (root mean square). Half of the valence offsets were within 0.38 eV, but 19 missed by over 1 eV, and the worst by 3.9 eV. Sorted afterwards, those with a face that is said to be made neutral by a partly filled plane, or with a warning of a field, did no better than predicting no change, and those with a gap of over 6 eV were about 1.2 eV off. The work and the dipole are unchecked. About a fifth of the library was added after this comparison: most of its magnets, ordered alloys and semimetals, every crystal of over 24 atoms, and those with Pr, Nd or a noble gas.", "properties": {"valence offset": {"bar": "missed, with a mean error in a change of 0.92 eV, against a bar of 0.35 and 1.76 for predicting no change", "least_change_taken_as_resolved": "0.95 eV"}, "conduction offset": {"bar": "missed, with a mean error in a change of 0.70 eV, against a bar of 0.35 and 1.42 for predicting no change", "least_change_taken_as_resolved": "0.95 eV"}}}, "warnings": ["Only those faces of La₂Si₂O₇ that have small cells were tried, so it may have one of lower energy.", "Nothing tests how far the two crystals would react in time, or whether this interface could be grown. Other faces, endings or oxygen contents can give very different values."], "caution": "Some of these results are doubtful; see the notes after them.", "substrate": {"formula": "TaON", "space_group": "P2_1/c", "lattice_lengths_A": [4.957, 5.031, 5.174], "face": "(100)", "cells_in_the_ending": 1, "outer_planes_before_relaxing": "O₂, Ta₂ at 1.1 Å, N₂ at 1.9 Å, N₂ at 2.4 Å", "on_the_relaxed_bare_face": "each element's outermost atom lies at a depth of 0.0 Å for O, 1.1 Å for Ta and 1.7 Å for N", "hse06_gap_eV": 3.08, "r2scan_rvv10_gap_without_spin_orbit_coupling_eV": 2.31, "spin_orbit_coupling_included": true, "bare_ionisation_energy_eV": 7.83, "bare_electron_affinity_eV": 4.76}, "film": {"formula": "La2Si2O7", "space_group": "P2_1/c", "lattice_lengths_A": [5.424, 8.746, 14.177], "face": "(011)", "cells_in_the_ending": 1, "outer_planes_before_relaxing": "La, La at 0.4 Å, O₂ at 0.9 Å, O₃ at 1.4 Å (the cut goes through a plane of La₂O, and leaves it partly filled, with La)", "on_the_relaxed_bare_face": "each element's outermost atom lies at a depth of 0.0 Å for O, 0.1 Å for La and 1.2 Å for Si", "note": "The lattice lengths are the unstrained crystal's, and the bare levels the strained film's.", "hse06_gap_eV": 6.95, "r2scan_rvv10_gap_without_spin_orbit_coupling_eV": 5.57, "spin_orbit_coupling_included": true, "bare_ionisation_energy_eV": 5.18, "bare_electron_affinity_eV": -1.76}, "fit": "1 cell of La₂Si₂O₇(011) on 3 of TaON(100), with [100] along [001], in 78.1 Å² and 276 atoms; the film is strained by −4.2% and −4.8% in the plane and +3.7% along its normal", "values": {"valence_offset_eV": 0.27, "conduction_offset_eV": 4.14, "work_of_separation_J_per_m2": 1.08, "shortest_distance_across_A": 2.06, "interface_dipole_eV": -2.38, "alignment": "staggered (type II), with the lower conduction edge in TaON and the higher valence edge in La₂Si₂O₇"}, "standard_errors": {}, "definitions": {"valence_offset_eV": "The film's valence edge less the substrate's.", "conduction_offset_eV": "The film's conduction edge less the substrate's.", "work_of_separation_J_per_m2": "The energy to part the interface into two relaxed slabs, with the film still strained.", "shortest_distance_across_A": "The shortest distance between an atom of the substrate and one of the film.", "interface_dipole_eV": "How far joining raises the film's levels against the substrate's, from where a common vacuum level puts them."}, "search": ["the learned potential PET-MAD, with D3's dispersion, relaxed 32 placings, and has a work of separation of 1.24 J/m² for this one", "TaON ends, before relaxing and in one cell of its face, in O₂, Ta₂ at 1.1 Å, N₂ at 1.9 Å, N₂ at 2.4 Å", "La₂Si₂O₇ ends, before relaxing and in one cell of its face, in La, La at 0.4 Å, O₂ at 0.9 Å, O₃ at 1.4 Å (the cut goes through a plane of La₂O, and leaves it partly filled, with La)"], "other_endings": [], "bonding": "shortest distance across 2.06 Å (O–Ta, the film's atom first); contacts within 1.17 times their covalent radii and 0.7 Å of both atoms' shortest: O–Ta 2.6 per nm² at 2.06–2.17 Å, La–O 6.4 per nm² at 2.42–2.93 Å", "structure": {"cell_A": [[0.0, 5.174, 0.0], [-15.094, 0.0, 0.0], [0.0, 0.0, 56.0]], "symbols": "O O Ta Ta N N N N Ta Ta O O O O Ta Ta N N N N Ta Ta O O O O Ta Ta N N N N Ta Ta O O O O Ta Ta N N N N Ta Ta O O O O Ta Ta N N N N Ta Ta O O O O Ta Ta N N N N Ta Ta O O O O Ta Ta N N N N Ta Ta O O O O Ta Ta N N N N Ta Ta O O O O Ta Ta N N N N Ta Ta O O O O Ta Ta N N N N Ta Ta O O O O Ta Ta N N N N Ta Ta O O O O Ta Ta N N N N Ta Ta O O La La O O O O O La O Si O O Si O Si Si O O O La O O O O La O O O Si Si O Si O O Si O La O O O O O La La La La O O O O O La O Si O O Si O Si Si O O O La O O O O La O O O Si Si O Si O O Si O La O O O O O La La La La O O O O O La O Si O O Si O Si Si O O O La O O O O La O O O Si Si O Si O O Si O La O O O O O La La", "substrate_atoms": 144, "positions_from_the_learned_potential_A": [[-8.89, 0.21, 6.62], [-8.71, 2.8, 6.62], [-9.71, 3.99, 7.77], [-7.91, 1.4, 7.77], [-6.3, 0.17, 8.36], [-6.28, 2.76, 8.36], [-8.77, 0.06, 9.11], [-8.84, 2.64, 9.11], [-5.31, 1.4, 9.73], [-7.27, 3.99, 9.72], [-5.91, 4.88, 10.85], [-6.67, 2.29, 10.85], [-9.21, 1.37, 11.5], [-8.4, 3.96, 11.5], [-9.84, 4.83, 12.61], [-7.77, 2.24, 12.61], [-6.32, 1.0, 13.34], [-6.26, 3.58, 13.34], [-8.77, 0.89, 13.9], [-8.84, 3.47, 13.9], [-5.26, 2.23, 14.63], [-7.32, 4.81, 14.63], [-5.9, 0.5, 15.75], [-6.68, 3.08, 15.75], [-9.2, 2.21, 16.37], [-8.41, 4.8, 16.37], [-9.84, 0.48, 17.5], [-7.77, 3.06, 17.5], [-6.32, 1.82, 18.23], [-6.26, 4.41, 18.23], [-8.77, 1.71, 18.79], [-8.84, 4.3, 18.79], [-5.26, 3.05, 19.52], [-7.32, 0.46, 19.52], [-5.86, 1.31, 20.61], [-6.71, 3.89, 20.61], [-9.22, 3.0, 21.27], [-8.43, 0.42, 21.26], [-9.85, 1.28, 22.38], [-7.81, 3.86, 22.33], [-6.32, 2.62, 22.95], [-6.24, 0.03, 22.95], [-8.76, 2.5, 23.7], [-8.81, 5.09, 23.7], [-5.37, 3.87, 24.24], [-7.21, 1.24, 24.25], [-6.16, 2.37, 25.41], [-6.5, 4.91, 25.42], [-3.86, 0.21, 6.62], [-3.68, 2.8, 6.62], [-4.67, 3.99, 7.77], [-2.87, 1.4, 7.77], [-1.26, 0.17, 8.36], [-1.25, 2.76, 8.36], [-3.74, 0.06, 9.11], [-3.81, 2.64, 9.11], [-0.28, 1.4, 9.73], [-2.24, 3.99, 9.72], [-0.88, 4.88, 10.85], [-1.64, 2.29, 10.85], [-4.17, 1.37, 11.5], [-3.37, 3.96, 11.5], [-4.81, 4.83, 12.61], [-2.74, 2.24, 12.61], [-1.29, 1.0, 13.34], [-1.23, 3.58, 13.34], [-3.74, 0.89, 13.9], [-3.81, 3.47, 13.9], [-0.22, 2.23, 14.63], [-2.29, 4.81, 14.63], [-0.86, 0.5, 15.75], [-1.65, 3.08, 15.75], [-4.17, 2.21, 16.37], [-3.38, 4.8, 16.37], [-4.81, 0.48, 17.5], [-2.74, 3.06, 17.5], [-1.29, 1.82, 18.23], [-1.23, 4.41, 18.23], [-3.74, 1.71, 18.79], [-3.81, 4.3, 18.79], [-0.22, 3.05, 19.52], [-2.29, 0.46, 19.52], [-0.88, 1.36, 20.67], [-1.63, 3.94, 20.66], [-4.12, 3.02, 21.29], [-3.35, 0.43, 21.28], [-4.73, 1.3, 22.35], [-2.72, 3.91, 22.43], [-1.25, 2.71, 23.17], [-1.21, 0.11, 23.15], [-3.77, 2.55, 23.75], [-3.81, 5.14, 23.74], [-0.35, 3.99, 24.59], [-2.23, 1.35, 24.42], [-1.32, 2.52, 25.67], [-1.65, 5.06, 25.6], [-13.93, 0.21, 6.62], [-13.75, 2.8, 6.62], [-14.74, 3.99, 7.77], [-12.94, 1.4, 7.77], [-11.33, 0.17, 8.36], [-11.31, 2.76, 8.36], [-13.8, 0.06, 9.11], [-13.87, 2.64, 9.11], [-10.34, 1.4, 9.73], [-12.3, 3.99, 9.72], [-10.94, 4.88, 10.85], [-11.7, 2.29, 10.85], [-14.24, 1.37, 11.5], [-13.43, 3.96, 11.5], [-14.87, 4.83, 12.61], [-12.8, 2.24, 12.61], [-11.35, 1.0, 13.34], [-11.29, 3.58, 13.34], [-13.8, 0.89, 13.9], [-13.87, 3.47, 13.9], [-10.29, 2.23, 14.63], [-12.35, 4.81, 14.63], [-10.93, 0.5, 15.75], [-11.71, 3.08, 15.75], [-14.23, 2.21, 16.37], [-13.44, 4.8, 16.37], [-14.87, 0.48, 17.5], [-12.8, 3.06, 17.5], [-11.35, 1.82, 18.23], [-11.29, 4.41, 18.23], [-13.8, 1.71, 18.79], [-13.87, 4.3, 18.79], [-10.29, 3.05, 19.52], [-12.35, 0.46, 19.52], [-10.92, 1.32, 20.63], [-11.73, 3.92, 20.64], [-14.22, 3.01, 21.29], [-13.47, 0.43, 21.31], [-14.83, 1.35, 22.45], [-12.88, 3.91, 22.42], [-11.39, 2.62, 23.05], [-11.31, 0.06, 23.06], [-13.82, 2.57, 23.8], [-13.86, 5.14, 23.8], [-10.34, 3.85, 24.26], [-12.3, 1.29, 24.46], [-10.93, 2.37, 25.49], [-11.34, 4.92, 25.52], [-5.0, 0.57, 49.38], [-10.51, 0.53, 49.21], [-3.32, 2.04, 49.09], [-3.07, 4.65, 48.89], [-10.96, 3.33, 48.94], [-12.32, 0.76, 48.23], [-6.05, 3.87, 48.68], [-1.11, 0.73, 47.97], [-9.19, 1.85, 47.81], [-3.09, 3.26, 48.06], [-5.97, 1.48, 47.58], [-9.12, 4.52, 47.74], [-10.03, 3.2, 47.62], [-14.39, 4.6, 47.21], [-5.8, 3.08, 47.28], [-13.35, 0.65, 47.01], [-1.66, 3.05, 47.37], [-14.35, 1.91, 46.93], [-4.23, 3.34, 46.9], [-7.84, 0.61, 46.26], [-10.66, 3.2, 46.07], [-6.72, 3.49, 46.03], [-1.52, 0.42, 45.79], [-12.49, 0.54, 45.63], [-0.33, 3.27, 45.33], [-3.87, 0.78, 44.74], [-8.81, 1.97, 44.57], [-6.46, 0.83, 44.29], [-9.86, 3.19, 44.64], [-2.29, 0.63, 44.39], [-8.96, 4.51, 44.4], [-13.09, 0.62, 44.15], [-14.12, 4.59, 43.8], [-1.76, 1.94, 43.62], [-5.02, 0.76, 43.63], [-13.93, 1.96, 43.75], [-6.88, 3.29, 43.6], [-1.94, 4.57, 43.41], [-10.65, 2.98, 43.24], [-11.94, 0.42, 43.07], [-5.0, 4.62, 42.68], [-4.96, 1.96, 42.54], [-9.71, 0.7, 42.41], [-12.57, 3.3, 42.14], [-0.27, 0.68, 41.97], [-3.13, 3.28, 41.71], [-7.87, 2.03, 41.58], [-7.83, 4.54, 41.43], [-0.9, 3.57, 41.04], [-2.19, 1.01, 40.87], [-10.89, 4.59, 40.7], [-5.95, 0.7, 40.52], [-14.0, 2.03, 40.37], [-7.82, 3.23, 40.48], [-11.09, 2.04, 40.49], [-13.81, 4.57, 40.31], [-14.83, 3.36, 39.96], [-3.91, 4.62, 39.76], [-10.57, 3.36, 39.72], [-3.01, 0.77, 39.51], [-6.43, 3.06, 39.72], [-4.02, 2.01, 39.46], [-8.99, 3.21, 39.37], [-12.42, 0.72, 38.85], [-0.25, 3.38, 38.42], [-11.38, 3.61, 38.36], [-6.09, 0.4, 38.21], [-2.13, 0.63, 38.15], [-5.06, 3.29, 37.71], [-8.49, 0.79, 37.19], [-13.45, 2.0, 37.1], [-11.05, 0.95, 36.84], [-14.46, 3.25, 37.05], [-6.91, 0.65, 36.85], [-13.56, 4.56, 36.8], [-2.64, 0.65, 36.61], [-3.66, 4.61, 36.25], [-6.39, 1.97, 36.07], [-9.65, 0.79, 36.08], [-3.47, 1.98, 36.2], [-11.52, 3.32, 36.05], [-6.58, 4.6, 35.86], [-0.19, 3.01, 35.69], [-1.48, 0.45, 35.52], [-9.64, 4.65, 35.13], [-9.6, 1.99, 34.99], [-14.34, 0.73, 34.86], [-2.11, 3.33, 34.59], [-4.9, 0.7, 34.42], [-7.76, 3.31, 34.16], [-12.51, 2.05, 34.03], [-12.47, 4.57, 33.88], [-5.54, 3.6, 33.49], [-6.83, 1.04, 33.32], [-0.44, 4.62, 33.15], [-10.59, 0.72, 32.97], [-3.54, 2.06, 32.82], [-12.42, 3.26, 32.95], [-0.68, 2.13, 32.79], [-3.33, 4.6, 32.81], [-4.36, 3.4, 32.4], [-8.5, 4.66, 32.17], [-0.06, 3.46, 32.07], [-7.63, 0.84, 31.95], [-10.95, 3.14, 32.37], [-8.74, 2.0, 32.03], [-13.57, 3.21, 31.84], [-1.99, 0.73, 31.24], [-4.82, 3.49, 30.86], [-0.65, 3.85, 30.62], [-11.49, 0.27, 30.87], [-6.69, 0.99, 30.66], [-9.72, 3.41, 30.28], [-13.18, 0.14, 28.6], [-2.78, 2.25, 29.65], [-0.36, 1.22, 28.08], [-3.88, 3.45, 29.52], [-11.71, 0.61, 29.32], [-2.9, 4.74, 29.4], [-7.4, 0.81, 29.16], [-7.99, 4.5, 29.23], [-11.58, 2.19, 29.09], [-14.19, 0.58, 27.35], [-8.49, 1.97, 28.92], [-1.28, 3.43, 28.22], [-10.72, 4.82, 28.48], [-4.64, 3.32, 28.13], [-6.37, 0.91, 27.95], [-14.45, 4.29, 26.59], [-13.33, 1.45, 26.28], [-6.76, 3.36, 27.59], [-12.1, 3.42, 27.27]], "relaxed_positions_A": [[-8.89, 0.21, 6.62], [-8.71, 2.8, 6.62], [-9.71, 3.99, 7.77], [-7.91, 1.4, 7.77], [-6.3, 0.17, 8.36], [-6.28, 2.76, 8.36], [-8.77, 0.06, 9.11], [-8.84, 2.64, 9.11], [-5.31, 1.4, 9.73], [-7.27, 3.99, 9.72], [-5.91, 4.88, 10.85], [-6.67, 2.29, 10.85], [-9.21, 1.37, 11.5], [-8.4, 3.96, 11.5], [-9.84, 4.83, 12.61], [-7.77, 2.24, 12.61], [-6.32, 1.0, 13.34], [-6.26, 3.58, 13.34], [-8.77, 0.89, 13.9], [-8.84, 3.47, 13.9], [-5.26, 2.23, 14.63], [-7.32, 4.81, 14.63], [-5.9, 0.5, 15.75], [-6.68, 3.08, 15.75], [-9.2, 2.21, 16.37], [-8.41, 4.8, 16.37], [-9.84, 0.48, 17.5], [-7.77, 3.06, 17.5], [-6.32, 1.82, 18.23], [-6.26, 4.41, 18.23], [-8.77, 1.71, 18.79], [-8.84, 4.3, 18.79], [-5.26, 3.05, 19.52], [-7.32, 0.46, 19.52], [-5.86, 1.31, 20.61], [-6.7, 3.89, 20.61], [-9.21, 3.02, 21.26], [-8.43, 0.43, 21.25], [-9.86, 1.28, 22.38], [-7.81, 3.87, 22.34], [-6.32, 2.62, 22.95], [-6.24, 0.03, 22.94], [-8.75, 2.51, 23.71], [-8.82, 5.11, 23.7], [-5.37, 3.89, 24.25], [-7.21, 1.26, 24.26], [-6.14, 2.36, 25.41], [-6.53, 4.89, 25.41], [-3.86, 0.21, 6.62], [-3.68, 2.8, 6.62], [-4.67, 3.99, 7.77], [-2.87, 1.4, 7.77], [-1.26, 0.17, 8.36], [-1.25, 2.76, 8.36], [-3.74, 0.06, 9.11], [-3.81, 2.64, 9.11], [-0.28, 1.4, 9.73], [-2.24, 3.99, 9.72], [-0.88, 4.88, 10.85], [-1.64, 2.29, 10.85], [-4.17, 1.37, 11.5], [-3.37, 3.96, 11.5], [-4.81, 4.83, 12.61], [-2.74, 2.24, 12.61], [-1.29, 1.0, 13.34], [-1.23, 3.58, 13.34], [-3.74, 0.89, 13.9], [-3.81, 3.47, 13.9], [-0.22, 2.23, 14.63], [-2.29, 4.81, 14.63], [-0.86, 0.5, 15.75], [-1.65, 3.08, 15.75], [-4.17, 2.21, 16.37], [-3.38, 4.8, 16.37], [-4.81, 0.48, 17.5], [-2.74, 3.06, 17.5], [-1.29, 1.82, 18.23], [-1.23, 4.41, 18.23], [-3.74, 1.71, 18.79], [-3.81, 4.3, 18.79], [-0.22, 3.05, 19.52], [-2.29, 0.46, 19.52], [-0.88, 1.34, 20.66], [-1.64, 3.92, 20.66], [-4.13, 3.03, 21.28], [-3.36, 0.44, 21.27], [-4.74, 1.3, 22.35], [-2.71, 3.91, 22.43], [-1.26, 2.7, 23.14], [-1.21, 0.1, 23.14], [-3.77, 2.55, 23.75], [-3.82, 5.15, 23.73], [-0.35, 4.0, 24.61], [-2.22, 1.37, 24.41], [-1.28, 2.48, 25.65], [-1.67, 5.03, 25.56], [-13.93, 0.21, 6.62], [-13.75, 2.8, 6.62], [-14.74, 3.99, 7.77], [-12.94, 1.4, 7.77], [-11.33, 0.17, 8.36], [-11.31, 2.76, 8.36], [-13.8, 0.06, 9.11], [-13.87, 2.64, 9.11], [-10.34, 1.4, 9.73], [-12.3, 3.99, 9.72], [-10.94, 4.88, 10.85], [-11.7, 2.29, 10.85], [-14.24, 1.37, 11.5], [-13.43, 3.96, 11.5], [-14.87, 4.83, 12.61], [-12.8, 2.24, 12.61], [-11.35, 1.0, 13.34], [-11.29, 3.58, 13.34], [-13.8, 0.89, 13.9], [-13.87, 3.47, 13.9], [-10.29, 2.23, 14.63], [-12.35, 4.81, 14.63], [-10.93, 0.5, 15.75], [-11.71, 3.08, 15.75], [-14.23, 2.21, 16.37], [-13.44, 4.8, 16.37], [-14.87, 0.48, 17.5], [-12.8, 3.06, 17.5], [-11.35, 1.82, 18.23], [-11.29, 4.41, 18.23], [-13.8, 1.71, 18.79], [-13.87, 4.3, 18.79], [-10.29, 3.05, 19.52], [-12.35, 0.46, 19.52], [-10.92, 1.31, 20.63], [-11.73, 3.9, 20.63], [-14.23, 3.03, 21.27], [-13.47, 0.44, 21.28], [-14.83, 1.34, 22.45], [-12.87, 3.9, 22.41], [-11.39, 2.61, 23.02], [-11.32, 0.05, 23.03], [-13.81, 2.57, 23.76], [-13.86, 5.14, 23.77], [-10.35, 3.87, 24.25], [-12.31, 1.3, 24.46], [-10.93, 2.36, 25.46], [-11.35, 4.91, 25.5], [-5.01, 0.55, 49.43], [-10.52, 0.51, 49.27], [-3.33, 2.02, 49.15], [-3.08, 4.63, 48.95], [-10.98, 3.31, 49.0], [-12.34, 0.74, 48.29], [-6.06, 3.85, 48.74], [-1.12, 0.7, 48.02], [-9.2, 1.83, 47.87], [-3.1, 3.24, 48.12], [-5.98, 1.46, 47.64], [-9.14, 4.5, 47.8], [-10.05, 3.18, 47.67], [-14.4, 4.58, 47.27], [-5.81, 3.06, 47.34], [-13.37, 0.63, 47.07], [-1.67, 3.03, 47.43], [-14.37, 1.89, 46.99], [-4.24, 3.32, 46.95], [-7.85, 0.59, 46.32], [-10.67, 3.18, 46.13], [-6.73, 3.47, 46.09], [-1.53, 0.4, 45.84], [-12.5, 0.52, 45.68], [-0.34, 3.24, 45.39], [-3.88, 0.76, 44.8], [-8.82, 1.95, 44.62], [-6.48, 0.81, 44.35], [-9.88, 3.17, 44.7], [-2.3, 0.61, 44.45], [-8.97, 4.49, 44.46], [-13.11, 0.6, 44.2], [-14.13, 4.56, 43.86], [-1.77, 1.92, 43.68], [-5.03, 0.74, 43.69], [-13.95, 1.94, 43.81], [-6.9, 3.27, 43.66], [-1.96, 4.55, 43.47], [-10.66, 2.96, 43.3], [-11.95, 0.4, 43.13], [-5.01, 4.6, 42.74], [-4.97, 1.94, 42.6], [-9.72, 0.68, 42.46], [-12.59, 3.28, 42.2], [-0.28, 0.66, 42.03], [-3.14, 3.26, 41.76], [-7.88, 2.01, 41.64], [-7.85, 4.52, 41.48], [-0.91, 3.55, 41.1], [-2.2, 0.99, 40.93], [-10.91, 4.57, 40.76], [-5.96, 0.68, 40.58], [-14.01, 2.01, 40.42], [-7.83, 3.21, 40.54], [-11.1, 2.02, 40.55], [-13.83, 4.55, 40.37], [-14.85, 3.34, 40.02], [-3.92, 4.6, 39.82], [-10.58, 3.34, 39.77], [-3.02, 0.75, 39.57], [-6.44, 3.04, 39.77], [-4.04, 1.99, 39.52], [-9.0, 3.19, 39.43], [-12.43, 0.7, 38.91], [-0.26, 3.36, 38.47], [-11.39, 3.59, 38.41], [-6.11, 0.38, 38.27], [-2.14, 0.61, 38.2], [-5.07, 3.27, 37.77], [-8.5, 0.77, 37.25], [-13.46, 1.98, 37.16], [-11.06, 0.93, 36.9], [-14.47, 3.23, 37.11], [-6.92, 0.63, 36.91], [-13.57, 4.54, 36.86], [-2.65, 0.63, 36.66], [-3.67, 4.59, 36.31], [-6.41, 1.95, 36.13], [-9.67, 0.76, 36.14], [-3.49, 1.96, 36.26], [-11.53, 3.3, 36.11], [-6.59, 4.58, 35.92], [-0.2, 2.98, 35.75], [-1.49, 0.42, 35.58], [-9.65, 4.63, 35.19], [-9.61, 1.97, 35.05], [-14.36, 0.71, 34.91], [-2.13, 3.31, 34.65], [-4.91, 0.68, 34.48], [-7.78, 3.29, 34.21], [-12.52, 2.03, 34.09], [-12.48, 4.55, 33.93], [-5.55, 3.58, 33.55], [-6.84, 1.02, 33.38], [-0.45, 4.6, 33.21], [-10.6, 0.7, 33.03], [-3.55, 2.04, 32.87], [-12.42, 3.24, 33.01], [-0.68, 2.12, 32.81], [-3.35, 4.58, 32.84], [-4.38, 3.37, 32.46], [-8.51, 4.63, 32.19], [-0.05, 3.45, 32.13], [-7.63, 0.81, 32.0], [-10.95, 3.11, 32.41], [-8.74, 1.97, 32.04], [-13.56, 3.2, 31.88], [-2.02, 0.72, 31.37], [-4.82, 3.44, 30.91], [-0.62, 3.86, 30.67], [-11.48, 0.22, 30.86], [-6.69, 0.95, 30.69], [-9.71, 3.38, 30.35], [-13.18, 0.11, 28.56], [-2.75, 2.24, 29.7], [-0.36, 1.21, 28.02], [-3.87, 3.42, 29.57], [-11.71, 0.58, 29.32], [-2.91, 4.72, 29.44], [-7.38, 0.79, 29.19], [-8.01, 4.49, 29.23], [-11.59, 2.16, 29.09], [-14.19, 0.58, 27.32], [-8.46, 1.96, 28.93], [-1.22, 3.47, 28.4], [-10.72, 4.81, 28.45], [-4.65, 3.29, 28.18], [-6.35, 0.87, 27.97], [-14.44, 4.3, 26.51], [-13.32, 1.46, 26.24], [-6.75, 3.33, 27.67], [-12.08, 3.41, 27.3]], "largest_force_eV_per_A": 0.04}, "notes_on_the_results": {"warnings": ["Alone, the slab of La₂Si₂O₇ has states deep in its gap, as a face that isn't fully reconstructed does. Its bare levels, the dipole and the work may therefore be far from a real surface's, and so may the line-up where the crystals hardly bond.", "The joined cell has rearranged, moving an atom of O in La₂Si₂O₇ by 1.6 Å, and another search could end elsewhere."]}, "run_times": ["structure search with the learned potential PET-MAD and D3 (276 atoms): 971 s on 16 vCPUs (AMD EPYC).", "r²SCAN+rVV10 potentials and edges of a bulk crystal in our DFT code, 2 runs (12 to 44 atoms): 6 to 11 s each on 16 vCPUs (AMD EPYC).", "HSE06 band edges of a bulk crystal in our DFT code (12 atoms): 8 s on 16 vCPUs (AMD EPYC).", "HSE06 band edges of a bulk crystal in our DFT code (44 atoms): 19 s on 60 vCPUs (AMD EPYC).", "r²SCAN+rVV10 relaxation of a slab in our DFT code, 3 runs (132 to 276 atoms): 185 to 2,205 s each on 16 vCPUs (AMD EPYC).", "r²SCAN+rVV10 single point of a slab in our DFT code, 3 runs (132 to 276 atoms): 65 to 434 s each on 16 vCPUs (AMD EPYC, Intel Xeon)."]}